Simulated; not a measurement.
{"material": "P6₃/mmc Ho(10-11) on F-43m BAs(110)", "family": "metals on semiconductors and insulators", "design": {"substrate": "BAs", "film": "Ho", "fit": 1}, "method": "One abrupt interface between two stoichiometric slabs in vacuum, at 0 K, with the film strained to the substrate. Indices are on the axes of each space group's standard setting. Each crystal was relaxed beforehand in r²SCAN+rVV10 in VASP. The learned potential PET-MAD ranked its faces and endings, and with D3 chose the arrangement, and but for magnetic metals and some other magnets set the film's thinning and inner displacements and each slab's far face, which DFT holds as they are. r²SCAN+rVV10 in our DFT code (PAW, 480 eV, dipole correction) relaxed up to 6 Å on each side of the interface, and the same atoms of each slab alone, for up to three pairs of endings. The values are those of the pair with the highest work of separation less the cost of its two cuts, which is the potential's less what the bare slabs gain in DFT. Band edges are those of the unstrained bulk crystals in HSE06, plus any spin–orbit shift from r²SCAN in VASP, lined up by the atoms' potentials in each slab's middle, and followed to the interface along any field there.", "check_against_measurements": {"summary": "The barriers were compared with published measurements on 249 pairs, whatever face was measured and with a pair's two barriers related by its measured gap, and were 0.45 eV off for electrons and 0.53 for holes (root mean square), with the largest misses on wide gaps. Their differences between two substrates under one metal beat predicting none, though for electrons only narrowly without the gaps of over 5 eV, but those between two metals on one substrate didn't: they were 0.44 eV off against 0.38, though 70% of those measured at 0.2 eV or more had the right sign. The works were compared with those of 62 pairs, mostly from liquid drops on ceramics or glass and then raised by 28% (the median by which the solid metals' calculated surface energies exceed their liquids' measured surface tensions), and were 0.76 J/m² too high on average, most of all on nitrides, SiC and diamond, and their differences were worse than predicting none (1.04 against 0.54 J/m²). The dipole is unchecked. Where two metals' barriers were calculated to differ by 0.65 eV or more, the measured difference was typically a third of that, so a ranking of metals is the calculation's, and may not hold in real contacts. The 25 electron barriers that were calculated at 0.6 eV or less, with 1.5 eV or more for holes, were 0.5 eV too low on average. About a fifth of the library was added after this comparison: most of its magnets, ordered alloys and semimetals, every crystal of over 24 atoms, and those with Pr, Nd or a noble gas. Eleven electron barriers with those metals, seven of them Cr's, were then 0.77 eV off, or 0.43 without Cr on BN, which was 2.2 eV too low. Three more were stopped unfinished.", "properties": {"electron barrier": {"bar": "missed, with an error in a change of substrate of 0.63 eV, against a bar of 0.40 and 1.31 for predicting no change", "least_change_taken_as_resolved": "0.65 eV"}, "hole barrier": {"bar": "missed, with an error in a change of substrate of 0.80 eV, against a bar of 0.40 and 1.71 for predicting no change", "least_change_taken_as_resolved": "0.8 eV"}}, "failed": {"a barrier's change between two metals on one substrate": "an error of 0.44 eV, against a bar of 0.40 and 0.38 for predicting no change", "work of separation": "an error in a change of 1.04 J/m², against a bar of 0.45 and 0.54 for predicting no change"}}, "known_limit": "Against measurements of liquid metals on crystals with a gap, this method's works of separation did worse than predicting no change. They are those of ideal, clean faces, and can be many times the measured ones, above all on diamond, SiC and nitrides. Where our DFT code holds a lanthanide's 4f shell in the core, it uses pslibrary's PAW files with an added f projector. That projector was set by agreement with VASP, so a repeat in VASP isn't wholly independent. Our DFT code often warns that a k-mesh, which is shifted off Γ, lacks the crystal's symmetry. For 107 bulk crystals with that warning, the HSE06 gaps were within 0.1 eV of VASP's. Its effect on the slabs is untested.", "warnings": ["The 4f electrons of Ho are held in the core, as for a trivalent atom, by pslibrary's PAW files with an added f projector that was set by agreement with VASP.", "Nothing tests how far the two crystals would react in time, or whether this interface could be grown. Other faces, endings or oxygen contents can give very different values."], "caution": "Some of these results are doubtful; see the notes after them.", "substrate": {"formula": "BAs", "space_group": "F-43m", "lattice_lengths_A": [4.78, 4.78, 4.78], "face": "(110)", "cells_in_the_ending": 1, "outer_planes_before_relaxing": "BAs, BAs at 1.7 Å", "on_the_relaxed_bare_face": "each element's outermost atom lies at a depth of 0.0 Å for As and 0.5 Å for B", "hse06_gap_eV": 1.75, "r2scan_rvv10_gap_without_spin_orbit_coupling_eV": 1.34, "spin_orbit_coupling_included": true, "bare_ionisation_energy_eV": 5.45, "bare_electron_affinity_eV": 3.69}, "film": {"formula": "Ho", "space_group": "P6_3/mmc", "lattice_lengths_A": [3.595, 3.595, 5.544], "face": "(10-11)", "cells_in_the_ending": 1, "outer_planes_before_relaxing": "Ho, Ho at 0.5 Å, Ho at 2.7 Å", "note": "The lattice lengths are the unstrained crystal's, and the bare levels the strained film's.", "bare_work_function_eV": 3.3}, "fit": "5 cells of Ho(10-11) on 7 of BAs(110), with [1-10-1] along [1-11], in 113.1 Å² and 246 atoms; the film is strained by +1.4% and −2.4% in the plane and +0.4% along its normal", "values": {"electron_barrier_eV": 1.31, "hole_barrier_eV": 0.44, "work_of_separation_J_per_m2": 2.97, "shortest_distance_across_A": 2.47, "interface_dipole_eV": -1.71}, "standard_errors": {}, "definitions": {"electron_barrier_eV": "The substrate's conduction edge less the Fermi level.", "hole_barrier_eV": "The Fermi level less the substrate's valence edge.", "work_of_separation_J_per_m2": "The energy to part the interface into two relaxed slabs, with the film still strained.", "shortest_distance_across_A": "The shortest distance between an atom of the substrate and one of the film.", "interface_dipole_eV": "How far joining raises the film's levels against the substrate's, from where a common vacuum level puts them."}, "search": ["the learned potential PET-MAD, with D3's dispersion, relaxed 32 placings, and has a work of separation of 2.89 J/m² for this one", "BAs ends, before relaxing and in one cell of its face, in BAs, BAs at 1.7 Å", "Ho ends, before relaxing and in one cell of its face, in Ho, Ho at 0.5 Å, Ho at 2.7 Å", "the potential has no spin, and was given Y in place of Ho"], "other_endings": [], "bonding": "shortest distance across 2.47 Å (Ho–B, the film's atom first); contacts within 1.17 times their covalent radii and 0.7 Å of both atoms' shortest: Ho–B 14.1 per nm² at 2.47–3.01 Å, Ho–As 16.8 per nm² at 2.71–3.14 Å", "structure": {"cell_A": [[-6.761, 4.78, 0.0], [-10.141, -9.561, 0.0], [0.0, 0.0, 50.4]], "symbols": "B As B As B As B As B As B As B As B As B As B As B As B As B As B As B As B As B As B As B As B As B As B As B As B As B As B As B As B As B As B As B As B As B As B As B As B As B As B As B As B As B As B As B As B As B As B As B As B As B As B As B As B As B As B As B As B As B As B As B As B As B As B As B As B As B As B As B As B As B As B As B As B As B As B As B As B As B As B As B As B As B As B As B As B As B As B As B As B As B As B As B As B As B As B As B As B As B As B As Ho Ho Ho Ho Ho Ho Ho Ho Ho Ho Ho Ho Ho Ho Ho Ho Ho Ho Ho Ho Ho Ho Ho Ho Ho Ho Ho Ho Ho Ho Ho Ho Ho Ho Ho Ho Ho Ho Ho Ho Ho Ho Ho Ho Ho Ho Ho Ho Ho Ho", "substrate_atoms": 196, "positions_from_the_learned_potential_A": [[-11.83, -2.66, 7.95], [-13.52, -3.66, 7.42], [-6.76, -4.79, 9.25], [-11.83, -1.17, 9.27], [-11.83, -2.4, 10.97], [-13.52, -3.59, 10.95], [-13.52, -4.78, 12.64], [-11.83, -1.2, 12.64], [-11.83, -2.39, 14.33], [-13.52, -3.59, 14.33], [-13.52, -4.78, 16.02], [-11.83, -1.2, 16.02], [-11.83, -2.39, 17.71], [-13.52, -3.59, 17.71], [-6.76, -4.78, 19.4], [-11.83, -1.2, 19.4], [-11.83, -2.39, 21.09], [-13.52, -3.59, 21.09], [-13.52, -4.78, 22.78], [-11.83, -1.2, 22.78], [-11.83, -2.39, 24.47], [-13.52, -3.59, 24.47], [-13.54, -4.78, 26.15], [-11.82, -1.17, 26.11], [-11.82, -2.39, 27.73], [-13.54, -3.51, 27.79], [-13.51, -4.51, 29.53], [-11.78, -1.28, 29.44], [-8.45, -2.66, 7.95], [-10.14, -3.66, 7.42], [-10.14, -0.0, 9.25], [-8.45, -1.17, 9.27], [-8.45, -2.4, 10.97], [-10.14, -3.59, 10.95], [-10.14, -4.78, 12.64], [-8.45, -1.2, 12.64], [-8.45, -2.39, 14.33], [-10.14, -3.59, 14.33], [-10.14, -4.78, 16.02], [-8.45, -1.2, 16.02], [-8.45, -2.39, 17.71], [-10.14, -3.59, 17.71], [-10.14, -0.0, 19.4], [-8.45, -1.2, 19.4], [-8.45, -2.39, 21.09], [-10.14, -3.59, 21.09], [-10.14, -4.78, 22.78], [-8.45, -1.2, 22.78], [-8.45, -2.39, 24.47], [-10.14, -3.59, 24.47], [-10.16, -4.8, 26.13], [-8.43, -1.21, 26.14], [-8.43, -2.45, 27.78], [-10.15, -3.6, 27.82], [-10.2, -4.77, 29.5], [-8.48, -1.35, 29.5], [-8.45, 2.12, 7.95], [-10.14, 1.12, 7.42], [-3.38, -0.0, 9.25], [-1.69, -1.17, 9.27], [-8.45, 2.38, 10.97], [-10.14, 1.19, 10.95], [-10.14, 0.0, 12.64], [-1.69, -1.2, 12.64], [-8.45, 2.39, 14.33], [-10.14, 1.2, 14.33], [-10.14, 0.0, 16.02], [-1.69, -1.2, 16.02], [-8.45, 2.39, 17.71], [-10.14, 1.2, 17.71], [-3.38, -0.0, 19.4], [-1.69, -1.2, 19.4], [-8.45, 2.39, 21.09], [-10.14, 1.2, 21.09], [-10.14, 0.0, 22.78], [-1.69, -1.2, 22.78], [-8.45, 2.39, 24.47], [-10.14, 1.2, 24.47], [-10.11, -0.01, 26.14], [-1.68, -1.21, 26.19], [-8.43, 2.35, 27.9], [-10.11, 1.15, 27.85], [-10.12, -0.06, 29.51], [-1.63, -1.15, 29.6], [-5.07, -2.66, 7.95], [-6.76, -3.66, 7.42], [-6.76, -0.0, 9.25], [-5.07, -1.17, 9.27], [-5.07, -2.4, 10.97], [-6.76, -3.59, 10.95], [-6.76, -4.78, 12.64], [-5.07, -1.2, 12.64], [-5.07, -2.39, 14.33], [-6.76, -3.59, 14.33], [-6.76, -4.78, 16.02], [-5.07, -1.2, 16.02], [-5.07, -2.39, 17.71], [-6.76, -3.59, 17.71], [-6.76, -0.0, 19.4], [-5.07, -1.2, 19.4], [-5.07, -2.39, 21.09], [-6.76, -3.59, 21.09], [-6.76, -4.78, 22.78], [-5.07, -1.2, 22.78], [-5.07, -2.39, 24.47], [-6.76, -3.59, 24.47], [-6.76, -4.79, 26.15], [-5.06, -1.21, 26.17], [-5.04, -2.46, 27.81], [-6.73, -3.64, 27.87], [-6.75, -4.77, 29.61], [-5.02, -1.4, 29.58], [-5.07, 2.12, 7.95], [-6.76, 1.12, 7.42], [-6.76, 4.78, 9.25], [-15.21, -5.95, 9.27], [-5.07, 2.38, 10.97], [-6.76, 1.19, 10.95], [-6.76, 0.0, 12.64], [-5.07, 3.59, 12.64], [-5.07, 2.39, 14.33], [-6.76, 1.2, 14.33], [-6.76, 0.0, 16.02], [-15.21, -5.98, 16.02], [-5.07, 2.39, 17.71], [-6.76, 1.2, 17.71], [-16.9, -4.78, 19.4], [-15.21, -5.98, 19.4], [-5.07, 2.39, 21.09], [-6.76, 1.2, 21.09], [-6.76, 0.0, 22.78], [-15.21, -5.98, 22.78], [-5.07, 2.39, 24.47], [-6.76, 1.2, 24.47], [-6.74, -0.02, 26.17], [-5.09, 3.58, 26.18], [-5.07, 2.41, 27.92], [-6.74, 1.15, 27.92], [-6.73, -0.17, 29.58], [-15.2, -5.74, 29.56], [-11.83, -7.44, 7.95], [-3.38, 1.12, 7.42], [-13.52, -4.79, 9.25], [-11.83, -5.95, 9.27], [-11.83, -7.18, 10.97], [-3.38, 1.19, 10.95], [-3.38, 0.0, 12.64], [-11.83, -5.98, 12.64], [-11.83, -7.17, 14.33], [-3.38, 1.2, 14.33], [-3.38, 0.0, 16.02], [-11.83, -5.98, 16.02], [-11.83, -7.17, 17.71], [-3.38, 1.2, 17.71], [-13.52, -4.78, 19.4], [-11.83, -5.98, 19.4], [-11.83, -7.17, 21.09], [-3.38, 1.2, 21.09], [-3.38, 0.0, 22.78], [-11.83, -5.98, 22.78], [-11.83, -7.17, 24.47], [-3.38, 1.2, 24.47], [-3.39, -0.02, 26.18], [-11.86, -5.97, 26.13], [-11.88, -7.15, 27.81], [-3.4, 1.18, 27.9], [-3.35, -0.04, 29.57], [-11.94, -5.87, 29.42], [-8.45, -7.44, 7.95], [-10.14, -8.44, 7.42], [-10.14, -4.79, 9.25], [-8.45, -5.95, 9.27], [-8.45, -7.18, 10.97], [-10.14, -8.37, 10.95], [0.0, 0.0, 12.64], [-8.45, -5.98, 12.64], [-8.45, -7.17, 14.33], [-10.14, -8.37, 14.33], [0.0, 0.0, 16.02], [-8.45, -5.98, 16.02], [-8.45, -7.17, 17.71], [-10.14, -8.37, 17.71], [-10.14, -4.78, 19.4], [-8.45, -5.98, 19.4], [-8.45, -7.17, 21.09], [-10.14, -8.37, 21.09], [0.0, 0.0, 22.78], [-8.45, -5.98, 22.78], [-8.45, -7.17, 24.47], [-10.14, -8.37, 24.47], [-0.01, -0.0, 26.18], [-8.46, -5.96, 26.11], [-8.47, -7.13, 27.76], [-10.17, -8.3, 27.85], [-10.16, -9.34, 29.59], [-8.5, -5.91, 29.42], [-8.49, -2.42, 42.98], [-9.37, 0.91, 42.56], [-10.56, -1.44, 40.34], [-4.7, -2.89, 39.88], [-9.27, 0.51, 37.49], [-10.18, -2.83, 37.05], [-4.66, -3.17, 34.78], [-9.01, -0.9, 34.25], [-10.16, -3.0, 31.44], [-4.84, -4.28, 31.61], [-11.87, -3.37, 42.98], [-5.99, -4.82, 42.56], [-13.94, -2.4, 40.34], [-8.08, -3.85, 39.88], [-5.89, -5.22, 37.49], [-13.56, -3.79, 37.05], [-7.93, -4.31, 34.32], [-12.18, -1.9, 34.37], [-13.33, -5.37, 31.92], [-13.66, -2.17, 31.39], [-15.25, -4.33, 42.98], [-9.37, -5.78, 42.56], [-10.56, -8.14, 40.34], [-11.47, -4.81, 39.88], [-9.27, -6.18, 37.49], [-10.18, -9.53, 37.05], [-11.25, -5.16, 34.64], [-8.78, -7.77, 34.32], [-6.65, 4.16, 32.0], [-10.33, -6.98, 31.35], [-1.73, -0.5, 42.98], [-12.75, -6.73, 42.56], [-3.8, 0.47, 40.34], [-14.85, -5.76, 39.88], [-12.65, -7.13, 37.49], [-3.42, -0.92, 37.05], [-14.77, -6.2, 34.83], [-2.1, 1.16, 34.23], [-3.32, -1.07, 32.04], [-5.06, 1.3, 30.88], [-5.11, -1.46, 42.98], [-5.99, 1.87, 42.56], [-7.18, -0.49, 40.34], [-8.08, 2.84, 39.88], [-5.89, 1.47, 37.49], [-6.8, -1.88, 37.05], [-8.07, 2.46, 34.65], [-5.58, 0.14, 34.32], [-6.82, -1.82, 31.81], [-8.4, 1.08, 31.11]], "relaxed_positions_A": [[-11.83, -2.66, 7.95], [-13.52, -3.66, 7.42], [-6.76, -4.79, 9.25], [-11.83, -1.17, 9.27], [-11.83, -2.4, 10.97], [-13.52, -3.59, 10.95], [-13.52, -4.78, 12.64], [-11.83, -1.2, 12.64], [-11.83, -2.39, 14.33], [-13.52, -3.59, 14.33], [-13.52, -4.78, 16.02], [-11.83, -1.2, 16.02], [-11.83, -2.39, 17.71], [-13.52, -3.59, 17.71], [-6.76, -4.78, 19.4], [-11.83, -1.2, 19.4], [-11.83, -2.39, 21.09], [-13.52, -3.59, 21.09], [-13.52, -4.78, 22.78], [-11.83, -1.2, 22.78], [-11.83, -2.39, 24.47], [-13.52, -3.59, 24.47], [-13.54, -4.78, 26.17], [-11.81, -1.17, 26.12], [-11.81, -2.4, 27.73], [-13.53, -3.51, 27.81], [-13.49, -4.47, 29.59], [-11.75, -1.33, 29.47], [-8.45, -2.66, 7.95], [-10.14, -3.66, 7.42], [-10.14, -0.0, 9.25], [-8.45, -1.17, 9.27], [-8.45, -2.4, 10.97], [-10.14, -3.59, 10.95], [-10.14, -4.78, 12.64], [-8.45, -1.2, 12.64], [-8.45, -2.39, 14.33], [-10.14, -3.59, 14.33], [-10.14, -4.78, 16.02], [-8.45, -1.2, 16.02], [-8.45, -2.39, 17.71], [-10.14, -3.59, 17.71], [-10.14, 0.0, 19.4], [-8.45, -1.2, 19.4], [-8.45, -2.39, 21.09], [-10.14, -3.59, 21.09], [-10.14, -4.78, 22.78], [-8.45, -1.2, 22.78], [-8.45, -2.39, 24.47], [-10.14, -3.59, 24.47], [-10.15, -4.79, 26.14], [-8.43, -1.21, 26.16], [-8.44, -2.45, 27.8], [-10.15, -3.62, 27.83], [-10.18, -4.73, 29.57], [-8.5, -1.37, 29.55], [-8.45, 2.12, 7.95], [-10.14, 1.12, 7.42], [-3.38, -0.0, 9.25], [-1.69, -1.17, 9.27], [-8.45, 2.38, 10.97], [-10.14, 1.19, 10.95], [-10.14, 0.0, 12.64], [-1.69, -1.2, 12.64], [-8.45, 2.39, 14.33], [-10.14, 1.2, 14.33], [-10.14, 0.0, 16.02], [-1.69, -1.2, 16.02], [-8.45, 2.39, 17.71], [-10.14, 1.2, 17.71], [-3.38, 0.0, 19.4], [-1.69, -1.2, 19.4], [-8.45, 2.39, 21.09], [-10.14, 1.2, 21.09], [-10.14, 0.0, 22.78], [-1.69, -1.2, 22.78], [-8.45, 2.39, 24.47], [-10.14, 1.2, 24.47], [-10.11, -0.0, 26.15], [-1.69, -1.2, 26.19], [-8.44, 2.38, 27.9], [-10.12, 1.16, 27.86], [-10.13, -0.04, 29.54], [-1.63, -1.14, 29.6], [-5.07, -2.66, 7.95], [-6.76, -3.66, 7.42], [-6.76, -0.0, 9.25], [-5.07, -1.17, 9.27], [-5.07, -2.4, 10.97], [-6.76, -3.59, 10.95], [-6.76, -4.78, 12.64], [-5.07, -1.2, 12.64], [-5.07, -2.39, 14.33], [-6.76, -3.59, 14.33], [-6.76, -4.78, 16.02], [-5.07, -1.2, 16.02], [-5.07, -2.39, 17.71], [-6.76, -3.59, 17.71], [-6.76, 0.0, 19.4], [-5.07, -1.2, 19.4], [-5.07, -2.39, 21.09], [-6.76, -3.59, 21.09], [-6.76, -4.78, 22.78], [-5.07, -1.2, 22.78], [-5.07, -2.39, 24.47], [-6.76, -3.59, 24.47], [-6.76, -4.79, 26.16], [-5.07, -1.21, 26.18], [-5.06, -2.45, 27.83], [-6.74, -3.64, 27.89], [-6.74, -4.8, 29.64], [-5.05, -1.41, 29.6], [-5.07, 2.12, 7.95], [-6.76, 1.12, 7.42], [-6.76, 4.78, 9.25], [-15.21, -5.95, 9.27], [-5.07, 2.38, 10.97], [-6.76, 1.19, 10.95], [-6.76, 0.0, 12.64], [-5.07, 3.59, 12.64], [-5.07, 2.39, 14.33], [-6.76, 1.2, 14.33], [-6.76, 0.0, 16.02], [-15.21, -5.98, 16.02], [-5.07, 2.39, 17.71], [-6.76, 1.2, 17.71], [-16.9, -4.78, 19.4], [-15.21, -5.98, 19.4], [-5.07, 2.39, 21.09], [-6.76, 1.2, 21.09], [-6.76, 0.0, 22.78], [-15.21, -5.98, 22.78], [-5.07, 2.39, 24.47], [-6.76, 1.2, 24.47], [-6.74, -0.01, 26.18], [-5.09, 3.58, 26.2], [-5.07, 2.42, 27.95], [-6.76, 1.16, 27.93], [-6.77, -0.17, 29.6], [-15.19, -5.7, 29.58], [-11.83, -7.44, 7.95], [-3.38, 1.12, 7.42], [-13.52, -4.79, 9.25], [-11.83, -5.95, 9.27], [-11.83, -7.18, 10.97], [-3.38, 1.19, 10.95], [-3.38, 0.0, 12.64], [-11.83, -5.98, 12.64], [-11.83, -7.17, 14.33], [-3.38, 1.2, 14.33], [-3.38, 0.0, 16.02], [-11.83, -5.98, 16.02], [-11.83, -7.17, 17.71], [-3.38, 1.2, 17.71], [-13.52, -4.78, 19.4], [-11.83, -5.98, 19.4], [-11.83, -7.17, 21.09], [-3.38, 1.2, 21.09], [-3.38, 0.0, 22.78], [-11.83, -5.98, 22.78], [-11.83, -7.17, 24.47], [-3.38, 1.2, 24.47], [-3.39, -0.0, 26.19], [-11.86, -5.97, 26.14], [-11.88, -7.13, 27.83], [-3.39, 1.19, 27.92], [-3.35, -0.05, 29.6], [-11.94, -5.85, 29.44], [-8.45, -7.44, 7.95], [-10.14, -8.44, 7.42], [-10.14, -4.79, 9.25], [-8.45, -5.95, 9.27], [-8.45, -7.18, 10.97], [-10.14, -8.37, 10.95], [0.0, 0.0, 12.64], [-8.45, -5.98, 12.64], [-8.45, -7.17, 14.33], [-10.14, -8.37, 14.33], [0.0, 0.0, 16.02], [-8.45, -5.98, 16.02], [-8.45, -7.17, 17.71], [-10.14, -8.37, 17.71], [-10.14, -4.78, 19.4], [-8.45, -5.98, 19.4], [-8.45, -7.17, 21.09], [-10.14, -8.37, 21.09], [0.0, 0.0, 22.78], [-8.45, -5.98, 22.78], [-8.45, -7.17, 24.47], [-10.14, -8.37, 24.47], [-0.01, 0.01, 26.19], [-8.46, -5.96, 26.11], [-8.47, -7.12, 27.77], [-10.17, -8.29, 27.86], [-10.17, -9.31, 29.63], [-8.5, -5.91, 29.42], [-8.42, -2.46, 42.81], [-9.3, 0.87, 42.39], [-10.5, -1.49, 40.17], [-4.64, -2.94, 39.71], [-9.21, 0.47, 37.32], [-10.12, -2.88, 36.89], [-4.6, -3.17, 34.66], [-8.99, -0.92, 34.24], [-10.13, -3.04, 31.55], [-4.95, -4.2, 31.52], [-11.8, -3.42, 42.81], [-5.92, -4.87, 42.39], [-13.88, -2.44, 40.17], [-8.02, -3.89, 39.71], [-5.83, -5.27, 37.32], [-13.5, -3.83, 36.89], [-7.86, -4.3, 34.29], [-12.19, -1.92, 34.34], [-13.35, -5.42, 31.94], [-13.63, -2.21, 31.37], [-15.18, -4.37, 42.81], [-9.3, -5.82, 42.39], [-10.5, -8.18, 40.17], [-11.4, -4.85, 39.71], [-9.21, -6.22, 37.32], [-10.12, -9.57, 36.89], [-11.2, -5.15, 34.56], [-8.78, -7.75, 34.28], [-6.67, 4.17, 32.02], [-10.32, -7.01, 31.28], [-1.66, -0.55, 42.81], [-12.68, -6.78, 42.39], [-3.74, 0.42, 40.17], [-14.78, -5.81, 39.71], [-12.59, -7.18, 37.32], [-3.36, -0.97, 36.89], [-14.75, -6.19, 34.78], [-2.05, 1.16, 34.26], [-3.33, -1.02, 32.04], [-5.07, 1.31, 30.76], [-5.04, -1.5, 42.81], [-5.92, 1.83, 42.39], [-7.12, -0.53, 40.17], [-8.02, 2.8, 39.71], [-5.83, 1.43, 37.32], [-6.74, -1.92, 36.89], [-8.03, 2.38, 34.55], [-5.49, 0.19, 34.28], [-6.81, -1.64, 31.9], [-8.45, 1.1, 31.1]], "largest_force_eV_per_A": 0.045}, "notes_on_the_results": {"warnings": ["The joined cell has rearranged, moving an atom of Ho in Ho by 1.5 Å, and another search could end elsewhere."]}, "run_times": ["structure search with the learned potential PET-MAD and D3 (246 atoms): 674 s on 16 vCPUs (AMD EPYC).", "r²SCAN+rVV10 potentials and edges of a bulk crystal in our DFT code (2 atoms): 4 s on 16 vCPUs (AMD EPYC).", "HSE06 band edges of a bulk crystal in our DFT code (2 atoms): 8 s on 16 vCPUs (Intel Xeon).", "r²SCAN+rVV10 relaxation of a slab in our DFT code, 3 runs (50 to 246 atoms): 156 to 902 s each on 16 vCPUs (AMD EPYC, Intel Xeon).", "r²SCAN+rVV10 single point of a slab in our DFT code, 3 runs (50 to 246 atoms): 156 to 636 s each on 16 vCPUs (AMD EPYC, Intel Xeon)."]}